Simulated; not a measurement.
{"material": "Aea2 Si₂CN₄(100) on P-3m1 SrMg₂Bi₂(0001)", "family": "junctions of semiconductors and insulators", "design": {"substrate": "SrMg2Bi2", "film": "Si2CN4", "fit": 1}, "method": "One abrupt interface between two stoichiometric slabs in vacuum, at 0 K, with the film strained to the substrate. Indices are on the axes of each space group's standard setting. Each crystal was relaxed beforehand in r²SCAN+rVV10 in VASP. The learned potential PET-MAD ranked its faces and endings, and with D3 chose the arrangement, and but for magnetic metals and some other magnets set the film's thinning and inner displacements and each slab's far face, which DFT holds as they are. r²SCAN+rVV10 in our DFT code (PAW, 480 eV, dipole correction) relaxed up to 6 Å on each side of the interface, and the same atoms of each slab alone, for up to three pairs of endings. The values are those of the pair with the highest work of separation less the cost of its two cuts, which is the potential's less what the bare slabs gain in DFT. Band edges are those of the unstrained bulk crystals in HSE06, plus any spin–orbit shift, lined up by the atoms' potentials in each slab's middle, and followed to the interface along any field there. The spin–orbit shifts of SrMg₂Bi₂ are HSE06's own, on that build. They're how far the whole zone's edges move, against the mean potential, when the coupling is turned on.", "check_against_measurements": {"summary": "The valence offsets were compared with published measurements on 103 pairs, whatever face was measured, and the conduction offsets on 40, many of them derived from measured gaps. They were 0.91 and 0.93 eV off (root mean square). Half of the valence offsets were within 0.38 eV, but 19 missed by over 1 eV, and the worst by 3.9 eV. Sorted afterwards, those with a face that is said to be made neutral by a partly filled plane, or with a warning of a field, did no better than predicting no change, and those with a gap of over 6 eV were about 1.2 eV off. The work and the dipole are unchecked. About a fifth of the library was added after this comparison: most of its magnets, ordered alloys and semimetals, every crystal of over 24 atoms, and those with Pr, Nd or a noble gas.", "properties": {"valence offset": {"bar": "missed, with a mean error in a change of 0.92 eV, against a bar of 0.35 and 1.76 for predicting no change", "least_change_taken_as_resolved": "0.95 eV"}, "conduction offset": {"bar": "missed, with a mean error in a change of 0.70 eV, against a bar of 0.35 and 1.42 for predicting no change", "least_change_taken_as_resolved": "0.95 eV"}}}, "known_limit": "Our DFT code often warns that a k-mesh, which is shifted off Γ, lacks the crystal's symmetry. For 107 bulk crystals with that warning, the HSE06 gaps were within 0.1 eV of VASP's. Its effect on the slabs is untested.", "warnings": ["Nothing tests how far the two crystals would react in time, or whether this interface could be grown. Other faces, endings or oxygen contents can give very different values."], "caution": "Some of these results are doubtful; see the notes after them.", "substrate": {"formula": "SrMg2Bi2", "space_group": "P-3m1", "lattice_lengths_A": [4.796, 4.796, 7.939], "face": "(0001)", "cells_in_the_ending": 1, "outer_planes_before_relaxing": "Mg, Bi at 1.0 Å, Sr at 3.0 Å", "on_the_relaxed_bare_face": "each element's outermost atom lies at a depth of 0.0 Å for Mg, 0.6 Å for Bi and 2.7 Å for Sr", "hse06_gap_eV": 0.48, "r2scan_rvv10_gap_without_spin_orbit_coupling_eV": 1.14, "spin_orbit_coupling_included": true, "bare_ionisation_energy_eV": 3.39, "bare_electron_affinity_eV": 2.91}, "film": {"formula": "Si2CN4", "space_group": "Aea2", "lattice_lengths_A": [5.447, 13.937, 4.835], "face": "(100)", "cells_in_the_ending": 1, "outer_planes_before_relaxing": "SiN, CN₂ at 0.7 Å, SiN at 1.3 Å, SiN at 2.8 Å", "on_the_relaxed_bare_face": "each element's outermost atom lies at a depth of 0.0 Å for N, 0.4 Å for C and 0.5 Å for Si", "note": "The lattice lengths are the unstrained crystal's, and the bare levels the strained film's.", "hse06_gap_eV": 5.76, "r2scan_rvv10_gap_without_spin_orbit_coupling_eV": 4.9, "spin_orbit_coupling_included": false, "bare_ionisation_energy_eV": 7.66, "bare_electron_affinity_eV": 1.89}, "fit": "3 cells of Si₂CN₄(100) on 5 of SrMg₂Bi₂(0001), with [001] along [11-20], in 99.6 Å² and 222 atoms; the film is strained by −0.7% and −0.8% in the plane and +0.9% along its normal", "values": {"valence_offset_eV": -2.99, "conduction_offset_eV": 2.29, "work_of_separation_J_per_m2": 1.05, "shortest_distance_across_A": 1.98, "interface_dipole_eV": 1.28, "alignment": "straddling (type I), with the lower conduction edge in SrMg₂Bi₂ and the higher valence edge in SrMg₂Bi₂"}, "standard_errors": {}, "definitions": {"valence_offset_eV": "The film's valence edge less the substrate's.", "conduction_offset_eV": "The film's conduction edge less the substrate's.", "work_of_separation_J_per_m2": "The energy to part the interface into two relaxed slabs, with the film still strained.", "shortest_distance_across_A": "The shortest distance between an atom of the substrate and one of the film.", "interface_dipole_eV": "How far joining raises the film's levels against the substrate's, from where a common vacuum level puts them."}, "search": ["the learned potential PET-MAD, with D3's dispersion, relaxed 32 placings, and has a work of separation of 1.08 J/m² for this one", "SrMg₂Bi₂ ends, before relaxing and in one cell of its face, in Mg, Bi at 1.0 Å, Sr at 3.0 Å", "Si₂CN₄ ends, before relaxing and in one cell of its face, in SiN, CN₂ at 0.7 Å, SiN at 1.3 Å, SiN at 2.8 Å"], "other_endings": [], "bonding": "shortest distance across 1.98 Å (N–Mg, the film's atom first); contacts within 1.17 times their covalent radii and 0.7 Å of both atoms' shortest: N–Mg 6.0 per nm² at 1.98–2.28 Å, Si–Bi 3.0 per nm² at 2.71–2.84 Å", "structure": {"cell_A": [[4.796, 0.0, 0.0], [-2.398, 20.766, 0.0], [0.0, 0.0, 56.0]], "symbols": "Mg Bi Sr Bi Mg Mg Bi Sr Bi Mg Mg Bi Sr Bi Mg Mg Bi Sr Bi Mg Mg Bi Sr Bi Mg Mg Bi Sr Bi Mg Mg Bi Sr Bi Mg Mg Bi Sr Bi Mg Mg Bi Sr Bi Mg Mg Bi Sr Bi Mg Mg Bi Sr Bi Mg Mg Bi Sr Bi Mg Mg Bi Sr Bi Mg Mg Bi Sr Bi Mg Mg Bi Sr Bi Mg N Si N C N Si N N Si N C N Si N N Si N C N Si N N Si N C N Si N N Si N C N Si N N Si N C N Si N N Si N C N Si N N Si N C N Si N N Si N C N Si N N Si N C N Si N N Si N C N Si N N Si N C N Si N N Si N C N Si N N Si N C N Si N N Si N C N Si N N Si N C N Si N N Si N C N Si N N Si N C N Si N N Si N C N Si N N Si N C N Si N N Si N C N Si N", "substrate_atoms": 75, "positions_from_the_learned_potential_A": [[2.4, 1.39, 7.5], [-0.0, 2.77, 8.07], [0.0, 0.0, 10.2], [2.4, 1.38, 12.23], [-0.0, 2.77, 13.19], [2.4, 1.38, 15.18], [-0.0, 2.77, 16.14], [0.0, 0.0, 18.15], [2.4, 1.38, 20.17], [-0.0, 2.77, 21.13], [2.4, 1.38, 23.12], [-0.0, 2.77, 24.08], [2.18, 20.75, 26.01], [1.64, 1.57, 28.07], [4.02, 2.87, 29.01], [-0.0, 5.54, 7.5], [2.4, 6.92, 8.07], [2.4, 4.16, 10.2], [-0.0, 5.54, 12.23], [2.4, 6.92, 13.19], [-0.0, 5.54, 15.18], [2.4, 6.92, 16.14], [2.4, 4.15, 18.15], [-0.0, 5.54, 20.17], [2.4, 6.92, 21.13], [-0.0, 5.54, 23.12], [2.4, 6.92, 24.08], [2.33, 4.23, 26.07], [-0.15, 5.47, 27.94], [1.57, 6.92, 29.62], [2.4, 9.69, 7.5], [-0.0, 11.08, 8.07], [0.0, 8.31, 10.2], [2.4, 9.69, 12.23], [-0.0, 11.08, 13.19], [2.4, 9.69, 15.18], [-0.0, 11.08, 16.14], [-0.0, 8.31, 18.15], [2.4, 9.69, 20.17], [-0.0, 11.08, 21.13], [2.4, 9.69, 23.12], [-0.0, 11.08, 24.08], [0.15, 8.2, 26.12], [2.95, 9.44, 28.47], [0.56, 10.89, 29.32], [-0.0, 13.85, 7.5], [2.4, 15.23, 8.07], [2.4, 12.46, 10.2], [-0.0, 13.84, 12.23], [2.4, 15.23, 13.19], [-0.0, 13.84, 15.18], [2.4, 15.23, 16.14], [2.4, 12.46, 18.15], [-0.0, 13.84, 20.17], [2.4, 15.23, 21.13], [-0.0, 13.84, 23.12], [2.4, 15.23, 24.08], [2.7, 12.49, 26.37], [0.55, 13.95, 28.61], [2.96, 15.59, 28.9], [2.4, 18.0, 7.5], [-0.0, 19.38, 8.07], [0.0, 16.62, 10.2], [2.4, 18.0, 12.23], [-0.0, 19.38, 13.19], [2.4, 18.0, 15.18], [-0.0, 19.38, 16.14], [-0.0, 16.61, 18.15], [2.4, 18.0, 20.17], [-0.0, 19.38, 21.13], [2.4, 18.0, 23.12], [-0.0, 19.38, 24.08], [0.05, 16.68, 26.1], [2.32, 18.17, 27.96], [-0.15, 19.58, 28.87], [0.77, 16.61, 48.5], [-0.73, 16.92, 48.03], [-1.49, 18.4, 48.1], [-1.23, 19.6, 48.1], [1.31, 13.85, 48.11], [1.46, 15.46, 47.52], [-1.66, 15.74, 47.24], [0.76, 15.45, 45.89], [-0.91, 15.11, 45.79], [-1.21, 13.45, 45.65], [1.25, 19.21, 45.32], [1.24, 18.05, 45.01], [1.49, 16.4, 44.66], [-1.64, 16.0, 44.5], [0.77, 16.04, 43.14], [-0.9, 16.41, 43.0], [-1.19, 18.04, 42.68], [-1.15, 19.21, 42.46], [1.22, 13.45, 42.23], [1.5, 15.08, 41.91], [-1.63, 15.45, 41.77], [0.77, 15.44, 40.39], [-0.9, 15.08, 40.25], [-1.18, 13.46, 39.94], [1.24, 19.21, 39.71], [1.21, 18.03, 39.48], [1.49, 16.4, 39.16], [-1.63, 16.04, 39.02], [0.77, 16.04, 37.64], [-0.9, 16.41, 37.51], [-1.19, 18.04, 37.19], [-1.15, 19.21, 36.97], [1.22, 13.45, 36.74], [1.5, 15.08, 36.41], [-1.63, 15.45, 36.28], [0.73, 15.49, 34.91], [-0.94, 15.15, 34.75], [-1.19, 13.54, 34.33], [1.21, 19.27, 34.16], [1.07, 18.09, 33.98], [1.41, 16.46, 33.69], [-1.71, 16.17, 33.59], [0.63, 16.01, 32.18], [-1.03, 16.43, 32.03], [-1.14, 18.17, 31.75], [-0.89, 19.29, 31.43], [1.4, 13.33, 31.97], [1.45, 14.88, 31.16], [2.98, 15.5, 30.88], [3.17, 9.69, 48.5], [1.67, 10.0, 48.03], [0.91, 11.48, 48.1], [1.17, 12.68, 48.1], [3.71, 6.93, 48.11], [-0.94, 8.54, 47.52], [0.74, 8.82, 47.24], [3.16, 8.53, 45.89], [1.48, 8.19, 45.79], [1.19, 6.53, 45.65], [-1.15, 12.29, 45.32], [-1.15, 11.13, 45.01], [-0.91, 9.48, 44.66], [0.75, 9.08, 44.5], [3.16, 9.12, 43.14], [1.49, 9.49, 43.0], [1.21, 11.11, 42.68], [1.25, 12.28, 42.46], [3.62, 6.53, 42.23], [-0.9, 8.16, 41.91], [0.77, 8.53, 41.77], [3.16, 8.52, 40.39], [1.49, 8.16, 40.25], [1.21, 6.53, 39.94], [-1.16, 12.28, 39.71], [-1.19, 11.11, 39.48], [-0.9, 9.48, 39.16], [0.76, 9.12, 39.02], [3.16, 9.12, 37.64], [1.49, 9.49, 37.51], [1.21, 11.11, 37.19], [1.25, 12.28, 36.97], [3.62, 6.53, 36.74], [-0.9, 8.16, 36.41], [0.77, 8.53, 36.28], [3.14, 8.56, 34.9], [1.47, 8.21, 34.75], [1.18, 6.61, 34.26], [-1.22, 12.35, 34.15], [3.47, 11.17, 33.94], [-0.97, 9.55, 33.68], [0.72, 9.25, 33.58], [3.07, 9.13, 32.16], [1.37, 9.37, 32.0], [1.01, 11.0, 31.4], [1.24, 12.17, 31.73], [3.17, 6.58, 30.99], [3.8, 8.25, 30.88], [0.67, 8.3, 30.9], [0.77, 2.76, 48.5], [4.07, 3.08, 48.03], [3.31, 4.56, 48.1], [3.56, 5.75, 48.1], [1.31, 0.01, 48.11], [1.46, 1.62, 47.52], [3.14, 1.9, 47.24], [0.76, 1.61, 45.89], [3.88, 1.26, 45.79], [1.19, 20.37, 45.65], [1.25, 5.37, 45.32], [1.24, 4.21, 45.01], [1.49, 2.56, 44.66], [3.15, 2.16, 44.5], [0.77, 2.2, 43.14], [3.89, 2.56, 43.0], [3.61, 4.19, 42.68], [3.65, 5.36, 42.46], [-1.18, 20.38, 42.23], [1.5, 1.24, 41.91], [3.17, 1.6, 41.77], [0.77, 1.6, 40.39], [3.89, 1.24, 40.25], [1.21, 20.38, 39.94], [1.24, 5.36, 39.71], [1.21, 4.19, 39.48], [1.49, 2.56, 39.16], [3.16, 2.2, 39.02], [0.77, 2.2, 37.64], [3.89, 2.56, 37.51], [3.61, 4.19, 37.19], [3.65, 5.36, 36.97], [-1.18, 20.38, 36.74], [1.5, 1.24, 36.41], [3.17, 1.6, 36.28], [0.83, 1.63, 34.87], [3.95, 1.29, 34.76], [1.26, 20.46, 34.3], [1.28, 5.42, 34.16], [1.31, 4.22, 34.03], [1.62, 2.6, 33.67], [3.3, 2.33, 33.56], [0.93, 2.21, 32.12], [4.08, 2.71, 32.07], [3.97, 4.47, 31.89], [3.59, 5.51, 31.45], [-0.59, 20.39, 30.94], [1.82, 1.4, 30.81], [3.37, 2.03, 30.74]], "relaxed_positions_A": [[2.4, 1.39, 7.5], [-0.0, 2.77, 8.07], [0.0, 0.0, 10.2], [2.4, 1.38, 12.23], [0.0, 2.77, 13.19], [2.4, 1.38, 15.18], [0.0, 2.77, 16.14], [0.0, 0.0, 18.15], [2.4, 1.38, 20.17], [0.0, 2.77, 21.13], [2.4, 1.38, 23.12], [0.0, 2.77, 24.08], [2.23, 20.75, 25.95], [1.61, 1.53, 28.1], [3.99, 2.89, 28.99], [-0.0, 5.54, 7.5], [2.4, 6.92, 8.07], [2.4, 4.16, 10.2], [0.0, 5.54, 12.23], [2.4, 6.92, 13.19], [0.0, 5.54, 15.18], [2.4, 6.92, 16.14], [2.4, 4.15, 18.15], [0.0, 5.54, 20.17], [2.4, 6.92, 21.13], [0.0, 5.54, 23.12], [2.4, 6.92, 24.08], [2.21, 4.26, 26.14], [-0.3, 5.54, 28.02], [1.64, 6.87, 29.58], [2.4, 9.69, 7.5], [-0.0, 11.08, 8.07], [0.0, 8.31, 10.2], [2.4, 9.69, 12.23], [0.0, 11.08, 13.19], [2.4, 9.69, 15.18], [0.0, 11.08, 16.14], [0.0, 8.31, 18.15], [2.4, 9.69, 20.17], [0.0, 11.08, 21.13], [2.4, 9.69, 23.12], [0.0, 11.08, 24.08], [0.1, 8.16, 26.11], [2.97, 9.51, 28.47], [0.56, 10.93, 29.34], [-0.0, 13.85, 7.5], [2.4, 15.23, 8.07], [2.4, 12.46, 10.2], [0.0, 13.84, 12.23], [2.4, 15.23, 13.19], [0.0, 13.84, 15.18], [2.4, 15.23, 16.14], [2.4, 12.46, 18.15], [0.0, 13.84, 20.17], [2.4, 15.23, 21.13], [0.0, 13.84, 23.12], [2.4, 15.23, 24.08], [2.6, 12.47, 26.25], [0.58, 13.94, 28.62], [3.0, 15.6, 28.88], [2.4, 18.0, 7.5], [-0.0, 19.38, 8.07], [0.0, 16.62, 10.2], [2.4, 18.0, 12.23], [0.0, 19.38, 13.19], [2.4, 18.0, 15.18], [0.0, 19.38, 16.14], [0.0, 16.61, 18.15], [2.4, 18.0, 20.17], [0.0, 19.38, 21.13], [2.4, 18.0, 23.12], [0.0, 19.38, 24.08], [0.08, 16.72, 26.1], [2.36, 18.21, 28.01], [-0.08, 19.58, 28.93], [0.78, 16.59, 48.49], [-0.72, 16.91, 48.02], [-1.48, 18.38, 48.09], [-1.22, 19.58, 48.1], [1.33, 13.84, 48.1], [1.47, 15.44, 47.51], [-1.64, 15.72, 47.23], [0.78, 15.43, 45.89], [-0.9, 15.09, 45.78], [-1.2, 13.43, 45.64], [1.26, 19.19, 45.31], [1.26, 18.03, 45.0], [1.5, 16.38, 44.65], [-1.63, 15.98, 44.49], [0.78, 16.02, 43.13], [-0.89, 16.39, 42.99], [-1.18, 18.02, 42.67], [-1.14, 19.19, 42.46], [1.23, 13.44, 42.23], [1.51, 15.06, 41.9], [-1.62, 15.43, 41.76], [0.78, 15.43, 40.38], [-0.89, 15.07, 40.25], [-1.17, 13.44, 39.93], [1.25, 19.19, 39.7], [1.22, 18.01, 39.47], [1.51, 16.38, 39.15], [-1.62, 16.02, 39.02], [0.78, 16.02, 37.63], [-0.89, 16.39, 37.5], [-1.18, 18.02, 37.18], [-1.14, 19.19, 36.96], [1.23, 13.44, 36.73], [1.51, 15.06, 36.4], [-1.62, 15.43, 36.27], [0.75, 15.46, 34.91], [-0.92, 15.13, 34.73], [-1.19, 13.52, 34.32], [1.2, 19.25, 34.16], [1.08, 18.06, 34.01], [1.43, 16.44, 33.67], [-1.69, 16.15, 33.57], [0.65, 16.0, 32.17], [-1.0, 16.43, 32.01], [-1.14, 18.16, 31.76], [-0.87, 19.29, 31.46], [1.46, 13.33, 31.98], [1.48, 14.88, 31.14], [3.01, 15.51, 30.86], [3.18, 9.67, 48.49], [1.68, 9.98, 48.02], [0.92, 11.46, 48.09], [1.18, 12.66, 48.1], [3.72, 6.91, 48.1], [-0.92, 8.52, 47.51], [0.75, 8.8, 47.23], [3.17, 8.51, 45.89], [1.5, 8.17, 45.78], [1.2, 6.51, 45.64], [-1.14, 12.27, 45.31], [-1.14, 11.11, 45.0], [-0.89, 9.46, 44.65], [0.77, 9.06, 44.49], [3.18, 9.1, 43.13], [1.51, 9.47, 42.99], [1.22, 11.09, 42.67], [1.26, 12.27, 42.46], [3.63, 6.51, 42.23], [-0.89, 8.14, 41.9], [0.78, 8.51, 41.76], [3.18, 8.5, 40.38], [1.51, 8.14, 40.25], [1.23, 6.52, 39.93], [-1.14, 12.26, 39.7], [-1.18, 11.09, 39.47], [-0.89, 9.46, 39.15], [0.78, 9.1, 39.02], [3.18, 9.1, 37.63], [1.51, 9.47, 37.5], [1.22, 11.09, 37.18], [1.26, 12.27, 36.96], [3.63, 6.51, 36.73], [-0.89, 8.14, 36.4], [0.78, 8.51, 36.27], [3.16, 8.53, 34.89], [1.48, 8.19, 34.73], [1.17, 6.59, 34.28], [-1.21, 12.33, 34.17], [3.5, 11.14, 34.0], [-0.95, 9.52, 33.66], [0.74, 9.22, 33.56], [3.1, 9.16, 32.14], [1.41, 9.37, 31.98], [1.02, 11.01, 31.43], [1.28, 12.17, 31.76], [3.19, 6.62, 31.04], [3.84, 8.27, 30.85], [0.72, 8.32, 30.85], [0.78, 2.74, 48.49], [4.08, 3.06, 48.02], [3.32, 4.54, 48.09], [3.58, 5.74, 48.1], [1.33, -0.01, 48.1], [1.47, 1.6, 47.51], [3.15, 1.88, 47.23], [0.78, 1.59, 45.89], [3.89, 1.25, 45.78], [1.2, 20.35, 45.64], [1.26, 5.35, 45.31], [1.26, 4.19, 45.0], [1.5, 2.54, 44.65], [3.16, 2.14, 44.49], [0.78, 2.18, 43.13], [3.9, 2.54, 42.99], [3.62, 4.17, 42.67], [3.66, 5.34, 42.46], [-1.16, 20.36, 42.23], [1.51, 1.22, 41.9], [3.18, 1.59, 41.76], [0.78, 1.58, 40.38], [3.9, 1.22, 40.25], [1.23, 20.36, 39.93], [1.25, 5.34, 39.7], [1.22, 4.17, 39.47], [1.51, 2.54, 39.15], [3.17, 2.18, 39.02], [0.78, 2.18, 37.63], [3.9, 2.54, 37.5], [3.62, 4.17, 37.18], [3.66, 5.34, 36.96], [-1.16, 20.36, 36.73], [1.51, 1.22, 36.4], [3.18, 1.59, 36.27], [0.84, 1.6, 34.87], [3.96, 1.28, 34.74], [1.24, 20.44, 34.29], [1.27, 5.39, 34.18], [1.3, 4.2, 34.07], [1.62, 2.58, 33.66], [3.3, 2.32, 33.56], [0.93, 2.22, 32.11], [4.08, 2.72, 32.06], [3.97, 4.48, 31.89], [3.61, 5.54, 31.48], [-0.55, 20.39, 31.0], [1.83, 1.4, 30.8], [3.37, 2.05, 30.73]], "largest_force_eV_per_A": 0.039}, "notes_on_the_results": {"warnings": ["The comparison with measurements had no search of the whole zone, and took every spin–orbit shift from r²SCAN, so it doesn't test how the edges of SrMg₂Bi₂ are found here."]}, "run_times": ["structure search with the learned potential PET-MAD and D3 (222 atoms): 657 s on 16 vCPUs (AMD EPYC).", "r²SCAN+rVV10 potentials and edges of a bulk crystal in our DFT code, 2 runs (5 to 14 atoms): 5 s each on 16 vCPUs (AMD EPYC).", "HSE06 band edges of a bulk crystal in our DFT code, 2 runs (5 to 14 atoms): 10 to 16 s each on 16 vCPUs (AMD EPYC).", "r²SCAN+rVV10 relaxation of a slab in our DFT code, 3 runs (75 to 222 atoms): 176 to 1,478 s each on 16 vCPUs (AMD EPYC).", "r²SCAN+rVV10 single point of a slab in our DFT code (222 atoms): 188 s on 60 vCPUs (Intel Xeon).", "r²SCAN+rVV10 single point of a slab in our DFT code, 2 runs (75 to 147 atoms): 99 to 108 s each on 16 vCPUs (AMD EPYC, Intel Xeon).", "HSE06 band edges of SrMg₂Bi₂, at listed points and over the zone, in our DFT code (5 atoms): 22 s on 16 vCPUs (Intel Xeon).", "HSE06 band edges of SrMg₂Bi₂ over the zone, without and with spin–orbit coupling, each started from r²SCAN, in our DFT code (5 atoms): 219 s on 16 vCPUs (Intel Xeon).", "HSE06 band edges of Si₂CN₄, at listed points and over the zone, in our DFT code (14 atoms): 15 s on 16 vCPUs (Intel Xeon)."]}